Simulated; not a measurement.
{"formula": "Zn2NF", "space_group": "Pna2_1", "property": "elastic stiffness", "method": {"name": "r²SCAN, from the stresses under strains of about 1% with the atoms relaxed, at 0 K", "program": "dft", "known_error": "In our tests of r²SCAN on semiconductors and insulators without moments, the bulk modulus was typically 6% from the measured one (167 crystals), and the shear modulus 4%, mostly too high (57)."}, "notes": ["The constants are the independent ones, in Voigt's notation, with x along a and y in the plane of a and b.", "The first three moduli are a polycrystal's, as Hill's means of Reuss's and Voigt's bounds, and they give the sound speeds and the Debye temperature. The hydrostatic bulk modulus is a single crystal's, in the limit of zero pressure. The minimum conductivity is Cahill's estimate of what vibrations alone would carry in the same solid fully disordered, at high temperature, and isn't the crystal's.", "An elastically stable crystal can still have unstable vibrations.", "The remaining notes are on the crystal's structure and ground state.", "The gap in r²SCAN is typically 20 to 30% too narrow, by our tests."], "caution": "The crystal's structure or ground state is in some doubt; see the notes after the results.", "structure": {"cell": {"a": 5.866, "b": 7.356, "c": 6.004}, "sites": [["Zn", "4a", 0.0285, 0.0037, 0], ["Zn", "4a", 0.0877, 0.6522, 0.2461], ["N", "4a", 0.0846, 0.1242, 0.7369], ["F", "4a", 0.0782, 0.5373, 0.5702]], "relaxed_in": "r²SCAN", "starting_structure": "a guess, made by putting other elements into another crystal's structure, and relaxing or resizing it with learned potentials"}, "values": {"bulk_modulus_GPa": 42.8, "shear_modulus_GPa": 17.9, "young_modulus_GPa": 47.0, "poisson_ratio": 0.32, "elastically_stable": true, "elastic_constants_GPa": {"C11": 101, "C12": 34.7, "C13": 41.0, "C22": 39.6, "C23": 34.0, "C33": 63.1, "C44": 24.7, "C55": 26.3, "C66": 17.1}, "density_g_per_cm3": 4.2, "hydrostatic_bulk_modulus_GPa": 38.6, "bulk_modulus_bounds_GPa": [38.6, 47.0], "shear_modulus_bounds_GPa": [15.8, 19.9], "universal_anisotropy_index": 1.5, "bulk_over_shear_modulus": 2.4, "young_moduli_along_x_y_z_GPa": [67.0, 19.1, 32.1], "linear_compressibilities_along_x_y_z_per_TPa": [1.15, 21.0, 3.79], "longitudinal_sound_speed_km_per_s": 3.98, "transverse_sound_speed_km_per_s": 2.06, "mean_sound_speed_km_per_s": 2.31, "debye_temperature_K": 272, "minimum_lattice_thermal_conductivity_W_per_m_K": 0.7}, "ground_state": {"method": "r²SCAN", "program": "dft", "energy_above_hull_meV_per_atom": 8, "magnetic_order": "none"}, "notes_on_the_results": {"notes": ["The remaining notes are on the crystal's structure and ground state.", "The crystal lies 8 meV per atom above another structure of this formula, one from our own calculations in space group Pbam."]}, "run_times": {"this_property": ["r²SCAN relaxation in a fixed cell for the elastic constants, 7 runs (16 atoms, 72 k-points): from 12 s (2 steps) to 24 s (5 steps) on 16 vCPUs, summing to 2.2 min."]}}